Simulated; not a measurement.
{"series": "F in elemental metals, between the sites", "what_changes": "the host", "about": "These values are gathered from the members' own records, and the series may have further members that aren't given here. A pair of members is compared in the methods that have both. The methods disagree on it if two put it in opposite orders, each by more than any stated margin, and it's otherwise too close to tell if one is within that margin. Signs are counted likewise. A percentage is null where the mean size is within the margin. Agreement between methods doesn't show that they're right.", "quantities": [{"quantity": "the static solution energy from the guest's element, in eV", "methods_and_checks": [{"for": ["Al", "Ti", "V", "Cu", "Zr", "Nb", "Mo", "Ru", "Rh", "Pd", "Ag", "Hf", "Ta", "β-Ta", "W", "β-W", "Re", "Os", "Ir", "Pt", "Au"], "about": "The guest's element is taken as F₂ gas. Calculated in VASP, in an ideal crystal, at r²SCAN's structures, which began from learned potentials' searches. The other methods are single points. We found no sound measurement for this sort of guest and host, so these values are unchecked."}, {"for": ["Co", "fcc Co", "Ni"], "about": "The guest's element is taken as F₂ gas. Calculated in VASP, in an ideal crystal, at RPBE's structures, which began from learned potentials' searches. The other methods are single points. We found no sound measurement for this sort of guest and host, so these values are unchecked."}], "members": [{"member": "Al", "note": "Its own record lists a doubt.", "r²SCAN": -2.15, "r²SCAN+rVV10": -2.23, "PBEsol": -2.12, "RPBE": -1.74}, {"member": "Ti", "r²SCAN": -3.97, "r²SCAN+rVV10": -4.07, "PBEsol": -3.55, "RPBE": -3.07}, {"member": "V", "note": "Its own record lists a doubt.", "r²SCAN": -2.51, "r²SCAN+rVV10": -2.59, "PBEsol": -2.04, "RPBE": -1.59}, {"member": "Co", "RPBE": 1.64, "r²SCAN": 0.97, "PBEsol": 1.84}, {"member": "fcc Co", "RPBE": 1.39, "r²SCAN": 0.82, "PBEsol": 1.49}, {"member": "Ni", "RPBE": 1.66, "r²SCAN": 1.1, "PBEsol": 1.86}, {"member": "Cu", "r²SCAN": 0.18, "r²SCAN+rVV10": 0.25, "PBEsol": 0.64, "RPBE": 0.42}, {"member": "Zr", "r²SCAN": -4.24, "r²SCAN+rVV10": -4.34, "PBEsol": -3.76, "RPBE": -3.3}, {"member": "Nb", "r²SCAN": -2.35, "r²SCAN+rVV10": -2.41, "PBEsol": -1.72, "RPBE": -1.4}, {"member": "Mo", "r²SCAN": 1.43, "r²SCAN+rVV10": 1.4, "PBEsol": 1.68, "RPBE": 1.98}, {"member": "Ru", "r²SCAN": 3.12, "r²SCAN+rVV10": 3.14, "PBEsol": 3.6, "RPBE": 3.61}, {"member": "Rh", "r²SCAN": 2.36, "r²SCAN+rVV10": 2.42, "PBEsol": 3.06, "RPBE": 2.81}, {"member": "Pd", "note": "Its own record lists a doubt.", "r²SCAN": 0.95, "r²SCAN+rVV10": 0.99, "PBEsol": 1.7, "RPBE": 1.35}, {"member": "Ag", "r²SCAN": -1.26, "r²SCAN+rVV10": -1.26, "PBEsol": -0.62, "RPBE": -0.84}, {"member": "Hf", "r²SCAN": -3.91, "r²SCAN+rVV10": -4.02, "PBEsol": -3.46, "RPBE": -3.01}, {"member": "Ta", "r²SCAN": -1.86, "r²SCAN+rVV10": -1.94, "PBEsol": -1.27, "RPBE": -1.0}, {"member": "β-Ta", "r²SCAN": -1.91, "r²SCAN+rVV10": -1.99, "PBEsol": -1.51, "RPBE": -1.09}, {"member": "W", "r²SCAN": 2.87, "r²SCAN+rVV10": 2.84, "PBEsol": 2.92, "RPBE": 3.3}, {"member": "β-W", "r²SCAN": 2.01, "r²SCAN+rVV10": 1.93, "PBEsol": 2.04, "RPBE": 2.52}, {"member": "Re", "r²SCAN": 1.75, "r²SCAN+rVV10": 1.74, "PBEsol": 2.22, "RPBE": 2.49}, {"member": "Os", "r²SCAN": 4.92, "r²SCAN+rVV10": 4.92, "PBEsol": 5.28, "RPBE": 5.4}, {"member": "Ir", "r²SCAN": 4.06, "r²SCAN+rVV10": 4.08, "PBEsol": 4.61, "RPBE": 4.5}, {"member": "Pt", "note": "Its own record lists a doubt.", "r²SCAN": 2.29, "r²SCAN+rVV10": 2.34, "PBEsol": 2.85, "RPBE": 2.63}, {"member": "Au", "r²SCAN": -0.2, "r²SCAN+rVV10": -0.16, "PBEsol": 0.44, "RPBE": 0.19}], "agreement": {"margin": 0.03, "all methods": {"on_each_member's_sign": {"agree": 23, "disagree": 1}, "on_each_pair's_order": {"agree": 266, "disagree": 7, "too_close_to_tell": 3}}, "PBEsol against r²SCAN": {"on_each_member's_sign": {"agree": 23, "disagree": 1}, "on_each_pair's_order": {"agree": 267, "disagree": 6, "too_close_to_tell": 3}, "mean_difference": 0.488, "mean_absolute_difference_as_percent_of_the_mean_size": 22.0, "mean_absolute_difference_in_changes_between_members_as_percent_of_their_mean_size": 8.3}, "RPBE against r²SCAN": {"on_each_member's_sign": {"agree": 23, "disagree": 1}, "on_each_pair's_order": {"agree": 270, "disagree": 3, "too_close_to_tell": 3}, "mean_difference": 0.599, "mean_absolute_difference_as_percent_of_the_mean_size": 27.0, "mean_absolute_difference_in_changes_between_members_as_percent_of_their_mean_size": 8.3}, "r²SCAN+rVV10 against r²SCAN": {"on_each_member's_sign": {"agree": 21, "disagree": 0}, "on_each_pair's_order": {"agree": 210, "disagree": 0}, "mean_difference": -0.0257, "mean_absolute_difference_as_percent_of_the_mean_size": 2.3, "mean_absolute_difference_in_changes_between_members_as_percent_of_their_mean_size": 2.1}}}, {"quantity": "the static migration barrier in the easiest direction, in eV", "methods_and_checks": [{"for": ["Al", "Ti", "V", "Cu", "Zr", "Nb", "Mo", "Ru", "Rh", "Pd", "Ag", "Hf", "Ta", "β-Ta", "W", "β-W", "Re", "Os", "Ir", "Pt", "Au"], "about": "Calculated in VASP, in an ideal crystal, at r²SCAN's structures, which began from learned potentials' searches. The other methods are single points. We found no sound measurement for this sort of guest and host, so these values are unchecked."}, {"for": ["Co", "fcc Co", "Ni"], "about": "Calculated in VASP, in an ideal crystal, at RPBE's structures, which began from learned potentials' searches. The other methods are single points. We found no sound measurement for this sort of guest and host, so these values are unchecked."}], "members": [{"member": "Al", "note": "With vacancies in equilibrium, r²SCAN has only about 10^-3 of the guests as interstitials at 400 °C. Its own record lists a doubt.", "r²SCAN": 0.58, "r²SCAN+rVV10": 0.59, "PBEsol": 0.52, "RPBE": 0.47}, {"member": "Ti", "r²SCAN": 1.52, "r²SCAN+rVV10": 1.57, "PBEsol": 1.4, "RPBE": 1.21}, {"member": "V", "note": "Its own record lists a doubt.", "r²SCAN": 0.68, "r²SCAN+rVV10": 0.71, "PBEsol": 0.67, "RPBE": 0.54}, {"member": "Co", "note": "With vacancies in equilibrium, RPBE has only about 10^-8 of the guests as interstitials at 400 °C.", "RPBE": 0.43, "r²SCAN": 0.41, "PBEsol": 0.56}, {"member": "fcc Co", "note": "With vacancies in equilibrium, RPBE has only about 10^-6 of the guests as interstitials at 400 °C.", "RPBE": 0.54, "r²SCAN": 0.88, "PBEsol": 0.64}, {"member": "Ni", "note": "With vacancies in equilibrium, RPBE has only about 10^-10 of the guests as interstitials at 400 °C.", "RPBE": 0.45, "r²SCAN": 0.73, "PBEsol": 0.47}, {"member": "Cu", "note": "With vacancies in equilibrium, r²SCAN has only about 10^-9 of the guests as interstitials at 400 °C.", "r²SCAN": 0.21, "r²SCAN+rVV10": 0.23, "PBEsol": 0.21, "RPBE": 0.16}, {"member": "Zr", "r²SCAN": 1.33, "r²SCAN+rVV10": 1.38, "PBEsol": 1.21, "RPBE": 1.06}, {"member": "Nb", "r²SCAN": 0.58, "r²SCAN+rVV10": 0.6, "PBEsol": 0.53, "RPBE": 0.46}, {"member": "Mo", "note": "With vacancies in equilibrium, r²SCAN has only about 10^-4 of the guests as interstitials at 400 °C.", "r²SCAN": 0.19, "r²SCAN+rVV10": 0.2, "PBEsol": 0.21, "RPBE": 0.19}, {"member": "Ru", "note": "With vacancies in equilibrium, r²SCAN has only about 10^-12 of the guests as interstitials at 400 °C.", "r²SCAN": 0.56, "r²SCAN+rVV10": 0.54, "PBEsol": 0.47, "RPBE": 0.46}, {"member": "Rh", "note": "With vacancies in equilibrium, r²SCAN has only about 10^-13 of the guests as interstitials at 400 °C.", "r²SCAN": 1.03, "r²SCAN+rVV10": 1.04, "PBEsol": 0.98, "RPBE": 0.81}, {"member": "Pd", "note": "With vacancies in equilibrium, r²SCAN has only about 10^-10 of the guests as interstitials at 400 °C. Its own record lists a doubt.", "r²SCAN": 0.25, "r²SCAN+rVV10": 0.25, "PBEsol": 0.33, "RPBE": 0.21}, {"member": "Ag", "note": "With vacancies in equilibrium, r²SCAN has only about 10^-6 of the guests as interstitials at 400 °C.", "r²SCAN": 0.31, "r²SCAN+rVV10": 0.34, "PBEsol": 0.31, "RPBE": 0.21}, {"member": "Hf", "r²SCAN": 1.47, "r²SCAN+rVV10": 1.53, "PBEsol": 1.39, "RPBE": 1.21}, {"member": "Ta", "r²SCAN": 0.5, "r²SCAN+rVV10": 0.51, "PBEsol": 0.43, "RPBE": 0.39}, {"member": "β-Ta", "r²SCAN": 0.98, "r²SCAN+rVV10": 0.99, "PBEsol": 0.88, "RPBE": 0.83}, {"member": "W", "note": "With vacancies in equilibrium, r²SCAN has only about 10^-6 of the guests as interstitials at 400 °C.", "r²SCAN": 0.34, "r²SCAN+rVV10": 0.35, "PBEsol": 0.33, "RPBE": 0.32}, {"member": "β-W", "r²SCAN": 0.59, "r²SCAN+rVV10": 0.62, "PBEsol": 0.62, "RPBE": 0.5}, {"member": "Re", "note": "With vacancies in equilibrium, r²SCAN has only about 10^-3 of the guests as interstitials at 400 °C.", "r²SCAN": 0.95, "r²SCAN+rVV10": 0.94, "PBEsol": 0.89, "RPBE": 0.81}, {"member": "Os", "note": "With vacancies in equilibrium, r²SCAN has only about 10^-16 of the guests as interstitials at 400 °C.", "r²SCAN": 1.14, "r²SCAN+rVV10": 1.14, "PBEsol": 1.02, "RPBE": 0.97}, {"member": "Ir", "note": "With vacancies in equilibrium, r²SCAN has only about 10^-19 of the guests as interstitials at 400 °C.", "r²SCAN": 1.58, "r²SCAN+rVV10": 1.57, "PBEsol": 1.27, "RPBE": 1.26}, {"member": "Pt", "note": "With vacancies in equilibrium, r²SCAN has only about 10^-16 of the guests as interstitials at 400 °C. Its own record lists a doubt.", "r²SCAN": 0.7, "r²SCAN+rVV10": 0.71, "PBEsol": 0.73, "RPBE": 0.62}, {"member": "Au", "note": "With vacancies in equilibrium, r²SCAN has only about 10^-9 of the guests as interstitials at 400 °C.", "r²SCAN": 0.37, "r²SCAN+rVV10": 0.36, "PBEsol": 0.39, "RPBE": 0.35}], "agreement": {"margin": 0.03, "all methods": {"on_each_member's_sign": {"agree": 24, "disagree": 0}, "on_each_pair's_order": {"agree": 239, "disagree": 11, "too_close_to_tell": 26}}, "PBEsol against r²SCAN": {"on_each_member's_sign": {"agree": 24, "disagree": 0}, "on_each_pair's_order": {"agree": 246, "disagree": 11, "too_close_to_tell": 19}, "mean_difference": -0.0592, "mean_absolute_difference_as_percent_of_the_mean_size": 11.6, "mean_absolute_difference_in_changes_between_members_as_percent_of_their_mean_size": 23.9}, "RPBE against r²SCAN": {"on_each_member's_sign": {"agree": 24, "disagree": 0}, "on_each_pair's_order": {"agree": 247, "disagree": 4, "too_close_to_tell": 25}, "mean_difference": -0.142, "mean_absolute_difference_as_percent_of_the_mean_size": 19.4, "mean_absolute_difference_in_changes_between_members_as_percent_of_their_mean_size": 25.3}, "r²SCAN+rVV10 against r²SCAN": {"on_each_member's_sign": {"agree": 21, "disagree": 0}, "on_each_pair's_order": {"agree": 195, "disagree": 0, "too_close_to_tell": 15}, "mean_difference": 0.0148, "mean_absolute_difference_as_percent_of_the_mean_size": 2.6, "mean_absolute_difference_in_changes_between_members_as_percent_of_their_mean_size": 4.6}}}, {"quantity": "log₁₀ of a lone interstitial's diffusivity in m²/s, in the fastest direction at 400 °C, by transition-state theory with the guest's own vibrations", "methods_and_checks": [{"for": ["Al", "Ti", "V", "Cu", "Zr", "Nb", "Mo", "Ru", "Rh", "Pd", "Ag", "Hf", "Ta", "β-Ta", "W", "β-W", "Re", "Os", "Ir", "Pt", "Au"], "about": "Calculated in VASP, in an ideal crystal, at r²SCAN's structures, which began from learned potentials' searches. The other methods are single points. We found no sound measurement for this sort of guest and host, so these values are unchecked."}, {"for": ["Co", "fcc Co", "Ni"], "about": "Calculated in VASP, in an ideal crystal, at RPBE's structures, which began from learned potentials' searches. The other methods are single points. We found no sound measurement for this sort of guest and host, so these values are unchecked."}], "members": [{"member": "Al", "note": "With vacancies in equilibrium, r²SCAN has only about 10^-3 of the guests as interstitials at 400 °C. Its own record lists a doubt.", "r²SCAN": -11.2, "r²SCAN+rVV10": -11.3, "PBEsol": -10.7, "RPBE": -10.3}, {"member": "Ti", "r²SCAN": -17.4, "r²SCAN+rVV10": -17.8, "PBEsol": -16.2, "RPBE": -15.3}, {"member": "V", "note": "Its own record lists a doubt.", "r²SCAN": -12.2, "r²SCAN+rVV10": -12.5, "PBEsol": -12.1, "RPBE": -11.1}, {"member": "Co", "note": "With vacancies in equilibrium, RPBE has only about 10^-8 of the guests as interstitials at 400 °C.", "RPBE": -9.7, "r²SCAN": -9.7, "PBEsol": -10.6}, {"member": "fcc Co", "note": "With vacancies in equilibrium, RPBE has only about 10^-6 of the guests as interstitials at 400 °C.", "RPBE": -10.6, "r²SCAN": -13.0, "PBEsol": -11.2}, {"member": "Ni", "note": "With vacancies in equilibrium, RPBE has only about 10^-10 of the guests as interstitials at 400 °C.", "RPBE": -9.7, "r²SCAN": -11.8, "PBEsol": -9.8}, {"member": "Cu", "note": "With vacancies in equilibrium, r²SCAN has only about 10^-9 of the guests as interstitials at 400 °C.", "r²SCAN": -8.3, "r²SCAN+rVV10": -8.5, "PBEsol": -8.4, "RPBE": -7.9}, {"member": "Zr", "r²SCAN": -16.3, "r²SCAN+rVV10": -16.7, "PBEsol": -15.4, "RPBE": -14.3}, {"member": "Nb", "r²SCAN": -11.5, "r²SCAN+rVV10": -11.7, "PBEsol": -11.2, "RPBE": -10.6}, {"member": "Mo", "note": "With vacancies in equilibrium, r²SCAN has only about 10^-4 of the guests as interstitials at 400 °C.", "r²SCAN": -8.5, "r²SCAN+rVV10": -8.5, "PBEsol": -8.6, "RPBE": -8.4}, {"member": "Ru", "note": "With vacancies in equilibrium, r²SCAN has only about 10^-12 of the guests as interstitials at 400 °C.", "r²SCAN": -10.9, "r²SCAN+rVV10": -10.8, "PBEsol": -10.2, "RPBE": -10.1}, {"member": "Rh", "note": "With vacancies in equilibrium, r²SCAN has only about 10^-13 of the guests as interstitials at 400 °C.", "r²SCAN": -14.4, "r²SCAN+rVV10": -14.5, "PBEsol": -14.1, "RPBE": -12.8}, {"member": "Pd", "note": "With vacancies in equilibrium, r²SCAN has only about 10^-10 of the guests as interstitials at 400 °C. Its own record lists a doubt.", "r²SCAN": -8.0, "r²SCAN+rVV10": -8.0, "PBEsol": -8.5, "RPBE": -7.7}, {"member": "Ag", "note": "With vacancies in equilibrium, r²SCAN has only about 10^-6 of the guests as interstitials at 400 °C.", "r²SCAN": -8.8, "r²SCAN+rVV10": -9.0, "PBEsol": -8.8, "RPBE": -8.0}, {"member": "Hf", "r²SCAN": -17.5, "r²SCAN+rVV10": -17.9, "PBEsol": -16.9, "RPBE": -15.6}, {"member": "Ta", "r²SCAN": -11.0, "r²SCAN+rVV10": -11.1, "PBEsol": -10.4, "RPBE": -10.2}, {"member": "β-Ta", "r²SCAN": -13.0, "r²SCAN+rVV10": -13.2, "PBEsol": -12.3, "RPBE": -11.9}, {"member": "W", "note": "With vacancies in equilibrium, r²SCAN has only about 10^-6 of the guests as interstitials at 400 °C.", "r²SCAN": -9.5, "r²SCAN+rVV10": -9.6, "PBEsol": -9.5, "RPBE": -9.3}, {"member": "β-W", "r²SCAN": -11.2, "r²SCAN+rVV10": -11.4, "PBEsol": -11.4, "RPBE": -10.5}, {"member": "Re", "note": "With vacancies in equilibrium, r²SCAN has only about 10^-3 of the guests as interstitials at 400 °C.", "r²SCAN": -13.7, "r²SCAN+rVV10": -13.7, "PBEsol": -12.8, "RPBE": -12.6}, {"member": "Os", "note": "With vacancies in equilibrium, r²SCAN has only about 10^-16 of the guests as interstitials at 400 °C.", "r²SCAN": -14.5, "r²SCAN+rVV10": -14.5, "PBEsol": -13.6, "RPBE": -13.2}, {"member": "Ir", "note": "With vacancies in equilibrium, r²SCAN has only about 10^-19 of the guests as interstitials at 400 °C.", "r²SCAN": -17.8, "r²SCAN+rVV10": -17.7, "PBEsol": -15.4, "RPBE": -15.4}, {"member": "Pt", "note": "With vacancies in equilibrium, r²SCAN has only about 10^-16 of the guests as interstitials at 400 °C. Its own record lists a doubt.", "r²SCAN": -11.5, "r²SCAN+rVV10": -11.6, "PBEsol": -11.7, "RPBE": -10.9}, {"member": "Au", "note": "With vacancies in equilibrium, r²SCAN has only about 10^-9 of the guests as interstitials at 400 °C.", "r²SCAN": -9.3, "r²SCAN+rVV10": -9.3, "PBEsol": -9.5, "RPBE": -9.2}], "agreement": {"margin": 0.3, "all methods": {"on_each_member's_sign": {"agree": 24, "disagree": 0}, "on_each_pair's_order": {"agree": 230, "disagree": 11, "too_close_to_tell": 35}}, "PBEsol against r²SCAN": {"on_each_member's_sign": {"agree": 24, "disagree": 0}, "on_each_pair's_order": {"agree": 235, "disagree": 9, "too_close_to_tell": 32}, "mean_difference": 0.488, "mean_absolute_difference_as_percent_of_the_mean_size": 5.5, "mean_absolute_difference_in_changes_between_members_as_percent_of_their_mean_size": 26.1}, "RPBE against r²SCAN": {"on_each_member's_sign": {"agree": 24, "disagree": 0}, "on_each_pair's_order": {"agree": 239, "disagree": 5, "too_close_to_tell": 32}, "mean_difference": 1.07, "mean_absolute_difference_as_percent_of_the_mean_size": 8.8, "mean_absolute_difference_in_changes_between_members_as_percent_of_their_mean_size": 25.5}, "r²SCAN+rVV10 against r²SCAN": {"on_each_member's_sign": {"agree": 21, "disagree": 0}, "on_each_pair's_order": {"agree": 190, "disagree": 0, "too_close_to_tell": 20}, "mean_difference": -0.133, "mean_absolute_difference_as_percent_of_the_mean_size": 1.2, "mean_absolute_difference_in_changes_between_members_as_percent_of_their_mean_size": 4.8}}}]}